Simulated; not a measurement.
{"series": "Pairs of F on a site of O with a defect on a site of O in θ-Al2O3, at the charge +1", "what_changes": "the partner", "about": "These values are gathered from the members' own records, and the series may have further members that aren't given here. A pair of members is compared in the methods that have both. The methods disagree on it if two put it in opposite orders, each by more than any stated margin, and it's otherwise too close to tell if one is within that margin. Signs are counted likewise. A percentage is null where the mean size is within the margin. Agreement between methods doesn't show that they're right.", "quantities": [{"quantity": "the relaxation volume with the Fermi level tied to the conduction band's edge, in Å³", "methods_and_checks": ["Plane-wave PAW DFT, from supercells' stresses, with each method on its own lattice. Against measurements, and as a share of their mean size, HSE06 missed the volumes of 12 dopants in Si, Ge, GaAs and diamond by 20% on average, the pressure shifts of 16 levels in Si, Ge, GaAs and InP by 19%, and the traceless dipoles of 6 defects in Si and diamond by 26%, with every clear sign right. Most of those levels' shifts are largely the band's own. No other host was checked, and so no oxide or nitride."], "members": [{"member": "N on a site of O", "HSE06": 11.4, "DD-r²SCAN": 11.2, "r²SCAN": 11.1}, {"member": "a vacancy of O", "HSE06": 6.7, "DD-r²SCAN": 6.5, "r²SCAN": 6.4}], "agreement": {"margin": 0.7, "all methods": {"on_each_member's_sign": {"agree": 2, "disagree": 0}, "on_each_pair's_order": {"agree": 1, "disagree": 0}}, "DD-r²SCAN against HSE06": {"on_each_member's_sign": {"agree": 2, "disagree": 0}, "on_each_pair's_order": {"agree": 1, "disagree": 0}, "mean_difference": -0.2, "mean_absolute_difference_as_percent_of_the_mean_size": 2.2, "mean_absolute_difference_in_changes_between_members_as_percent_of_their_mean_size": 0.0}, "r²SCAN against HSE06": {"on_each_member's_sign": {"agree": 2, "disagree": 0}, "on_each_pair's_order": {"agree": 1, "disagree": 0}, "mean_difference": -0.3, "mean_absolute_difference_as_percent_of_the_mean_size": 3.3, "mean_absolute_difference_in_changes_between_members_as_percent_of_their_mean_size": 0.0}}}]}